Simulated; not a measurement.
{"film": "amorphous In–Ga–Zn oxide (In:Ga:Zn = 2:1:2)", "defect": "one H in an oxygen vacancy", "series": "Single H atoms in oxygen vacancies in amorphous In–Ga–Zn oxide (In:Ga:Zn = 2:1:2), from site to site", "method": "Plane-wave PAW DFT in our DFT code, at the one k-point (¼, ¼, ¼) and at the film's own fixed lattice. r²SCAN found the structures, with the middle of a smooth cutoff at 330 eV in the searches and then at 540 eV. HSE06, DD-PBE0 and HISS are single points at those structures, at 510 eV. DD-PBE0 has 1/ε∞ = 0.265 of exact exchange, by the film's calculated ε∞, and HISS is a double range-separated hybrid. An even number of electrons was relaxed without spin, and then tested for a lower magnetic state in r²SCAN, but in the hybrids only at saddles with a narrow gap. \"HSE06, relaxed\" is no single point, but has each structure converged again in HSE06. At each charge DFT relaxed starting structures about the site, and for a full shell that stayed there a learned potential proposed more. The lowest form at the site was taken, which needn't be the lowest in the cell. Where hops were searched, it then settled, step by step, into any lower minimum that it reaches with its electrons kept, either over less than 0.2 eV or, if that minimum is no hop away, by a way no higher than its lowest hop. Values are for the settled form unless they say otherwise. Only forms with the H on metal were searched, and a hydroxyl beside trapped electrons may lie lower. Further electrons count as the defect's if a metal within 4.2 Å of the H has a good share of them, so their trap may be a new bond beside it. Some starts at −1 moved metals or an O by 1 to 3 Å to make room for one, and how fast such a form arises is unknown. The learned potential followed up only the first round of those starts, and only where that gave a new or lower form. A hop moves an O or H by over 1.5 Å to another site, or changes what an H is bonded to. It keeps any trapped electrons at every minimum and saddle on its way, and in r²SCAN has a barrier back of at least 0.15 eV. Its barrier is r²SCAN's highest saddle over the start, with no zero-point energy or correction for images. Where it has several, those within 0.1 eV of that one were tested too, and some lower ones, as where its prefactor is large. Its rate adds the waiting time over any of them that lengthens the wait by a quarter or more in some method. An untested one may still be the slowest. A rate is along that one way, and counts no time in any minimum but the start. A hop's end may fall further. A single hop may be undone, so these aren't the activation energies of diffusion. Climbing-image nudged elastic bands (NEBs) ran towards the likeliest neighbouring minima. A saddle was sought at each hump, and any that converged was relaxed down both sides, until saddles, or NEBs with no hump, joined the two ends, or a few rounds had run. The lowest hops found are given, with each sort of end in turn. Rates are from harmonic transition-state theory with quantum modes and no thermal expansion, times Skodje and Truhlar's tunnelling factor for a parabolic barrier. A prefactor is one saddle's rate divided by exp(−barrier/kT), so it includes the zero-point energy, which the barrier leaves out. Every method's rate has r²SCAN's prefactor, in which any other mode within 15 cm⁻¹ of zero counts as 15. The modes are the whole cell's, at the lower cutoff. Structures and charges are r²SCAN's. In, Ga and Zn count as bonded to O within 2.65, 2.35 and 2.5 Å, and to H within 2.45, 2.2 and 2.25. A bond to O is broken or made if it passes that by 0.15 Å on both sides. Coordinates are in Å from the O, the vacant site, the H or the middle of two H.", "film's_making": "The film is modelled by 7 cubic, periodic and stoichiometric cells of 161 atoms, with no surface and no hydrogen of their own. A learned potential cooled each from a melt, at 10 K/ps from 1,900 to 700 K, at no pressure. 1 more of this film's cells was dropped for beginning to crystallise. r²SCAN relaxed the cells to zero pressure, though a cube keeps a shear stress of about 1 GPa, and aged them: it put a vacancy (neutral, and +2) or a proton at each O, or a hydride beside each metal atom, relaxed, undid that and relaxed again, and kept any form that was over 0.04 eV lower with no O–O or metal–metal bond. A wider search can still find lower ones. A sputtered or ALD film isn't made so, and its structure may differ.", "known_errors": "At 34 sites r²SCAN's search was repeated with twice the effort and another seed. Of their 50 lowest barriers, 37 stayed within 0.05 eV. The rest moved by a median of 24%, and three several-fold, mostly as the defect began in another form. At the full cutoff and with opposite finite differences, 12 hops' r²SCAN prefactors moved by 0.08 of a decade (root mean square; 20%), but the harmonic approximation itself wasn't tested. Converged again in cells eight times as large, in r²SCAN at the lower cutoff, 61 barriers moved by 0.10 eV (root mean square; 12% of their mean), and most where the defect rearranges the film widely. Nine more had saddles whose filled level lay over r²SCAN's conduction edge or within 0.3 eV of it, and at least four of those ionised. Even with their electrons kept at the defect, the nine fell by 25% on average (17% in HSE06 at those structures), and two by over 75%. At the same structures, 31 r²SCAN barriers differed in VASP by 0.05 eV (root mean square; 6%). Against the RPA at the same structures, 36 barriers of defects with H were on average 12% lower in r²SCAN, and 7 to 8% in HSE06 and DD-PBE0, while HISS's scattered by 12%. For 24 of bare vacancies, the root mean square difference was 5% in HSE06 and DD-PBE0, 10% in r²SCAN and 14% in HISS.", "lab_check": "We found no measured barrier or rate that is known to be this defect's, so these values are unchecked. Models of films' anneals and transistors' drift that were built on like calculations have missed their tests against measurements.", "cell": {"atoms": "In28 Ga14 Zn28 O91", "side_Å": 12.72, "film's_density_g/cm³": 6.03}, "site": "cell 4, site 157 (InGa2), an O that was chosen at random, apart from its cell's others, but its defect then led to a lower form of the cell, in which it needn't be a typical one", "charges": [{"charge": "+1", "start": {"vacant_O_site_in_the_perfect_film": {"its_metals_(and_how_many_O_each_has)": "Ga at 1.78 Å (4 O), Ga at 1.92 Å (5 O), In at 2.19 Å (6 O)", "Bader_charge_e": -1.32, "electron's_potential_energy_over_the_mean_at_O_eV": 0.38}, "hydrogen_is": "H on metal", "hydrogen": [{"nearest_O_Å": 2.492, "its_metals": "Ga at 1.54 Å (3 O)", "Bader_charge_e": -0.4}]}, "search": "102 relaxations at neighbouring places, 60 NEBs and 68 saddles", "ionising": "It can give electrons to the conduction band, as it becomes a hydroxyl. In r²SCAN the lowest such way found has its top 1.34 eV over the start. That is only an upper bound, and has no rate, since the band lies well over its true edge at this k-point.", "hops": [{"hop": "H moves among the metals", "saddles_on_the_way": 4, "H_moves_Å": [3.43], "film's_change": {"furthest_move": "O by 1.59 Å", "move_over_0.5_Å": "6 O, 1 Ga and 4 Zn", "bonds_broken": "4 In–O and 6 Zn–O", "bonds_made": "1 In–O, 1 Ga–O and 4 Zn–O"}, "saddle": {"its_unstable_mode_moves_most": "H", "hydrogen": [{"nearest_O_Å": 2.19, "its_metals": "In at 1.76 Å (5 O)", "Bader_charge_e": -0.39}], "atoms_within_3.5_Å_of_the_moving_H_xyz": "H 0.00 0.00 0.00; In 1.63 -0.25 -0.63; O -1.82 0.94 -0.77; O 1.65 -0.58 1.66; Ga -0.09 -1.22 2.08; Ga -1.22 -0.15 -2.16; O -0.73 0.43 2.51; O 0.42 -0.97 -2.43; Ga -1.81 1.57 1.48; O -0.36 2.69 1.06; O 1.59 1.52 -2.05; O -0.21 -2.79 1.15; In 0.63 2.86 -0.78; In 1.27 1.50 2.49; O 2.07 -2.49 -0.63; O 2.44 2.20 0.88", "imaginary_wavenumber_cm⁻¹": 111}, "end": {"hydrogen_is": "H on metal", "hydrogen": [{"nearest_O_Å": 2.608, "its_metals": "In at 1.80 Å (4 O), In at 1.82 Å (5 O)", "Bader_charge_e": -0.41}]}, "end_over_the_start_eV": {"r²SCAN": 0.16, "HSE06": 0.09, "DD-PBE0": 0.09, "HISS": 0.09, "HSE06, relaxed": 0.09}, "barrier_eV": {"r²SCAN": 0.88, "HSE06": 0.72, "DD-PBE0": 0.71, "HISS": 0.65, "HSE06, relaxed": 0.72}, "barrier's_range_across_methods": {"eV": 0.23, "percent_of_their_mean": 31}, "zero-point_change_eV": 0.03, "other_saddles_that_slow_it": [{"over_r²SCAN's_highest_eV": {"r²SCAN": -0.04, "HSE06": -0.01, "DD-PBE0": -0.01, "HISS": 0.01}, "imaginary_wavenumber_cm⁻¹": 71, "zero-point_change_eV": 0.04, "prefactor_THz": {"100 °C": 3.4, "250 °C": 4.2, "400 °C": 4.5}}], "rates": {"100 °C": {"prefactor_THz": 1.8, "log10_of_the_rate_per_second": {"r²SCAN": 0.3, "HSE06": 2.4, "DD-PBE0": 2.5, "HISS": 3.2, "HSE06, relaxed": 2.5}, "range_in_decades": 3.0, "H's_rate_over_D's": 1.3}, "250 °C": {"prefactor_THz": 2.1, "log10_of_the_rate_per_second": {"r²SCAN": 3.7, "HSE06": 5.3, "DD-PBE0": 5.3, "HISS": 5.8, "HSE06, relaxed": 5.3}, "range_in_decades": 2.1, "H's_rate_over_D's": 1.2}, "400 °C": {"prefactor_THz": 2.1, "log10_of_the_rate_per_second": {"r²SCAN": 5.6, "HSE06": 6.8, "DD-PBE0": 6.9, "HISS": 7.3, "HSE06, relaxed": 6.8}, "range_in_decades": 1.6, "H's_rate_over_D's": 1.2}}, "notes": ["Its rates, and H's over D's (in r²SCAN), count the other saddle given too, while the barrier and the prefactor beside them are those of r²SCAN's highest alone. A height over it is from single points at both saddles, as the search left them, with spin tested only at a narrow gap. Relaxed HSE06 takes HSE06's."]}, {"hop": "from H on metal to a hydroxyl", "saddles_on_the_way": 5, "H_moves_Å": [1.05], "film's_change": {"furthest_move": "Zn by 1.57 Å", "move_over_0.5_Å": "6 Zn, 1 Ga, 10 O and 3 In", "bonds_broken": "4 In–O, 1 Ga–O and 6 Zn–O", "bonds_made": "1 In–O, 2 Ga–O and 6 Zn–O"}, "saddle": {"its_unstable_mode_moves_most": "H", "hydrogen": [{"nearest_O_Å": 1.343, "next_O_Å": 2.83, "between_those_O_Å": 3.04, "nearest_O's_metals": "Ga at 1.83 Å (4 O), Zn at 1.96 Å (4 O), In at 2.48 Å (6 O)", "its_metals": "Ga at 1.73 Å (3 O), Ga at 2.16 Å (4 O)", "Bader_charge_e": 0.09}], "atoms_within_3.5_Å_of_the_moving_H_xyz": "H 0.00 0.00 0.00; O 0.63 0.31 -1.15; Ga -0.61 -0.21 1.61; Ga -0.83 1.38 -1.45; Zn 1.28 -1.46 -1.70; O -0.96 2.65 -0.06; O 0.27 -1.86 2.12; O 2.49 -1.38 -0.15; O -2.24 0.29 -1.92; In 2.92 0.68 -0.27; O -0.26 1.24 2.85; O 2.53 0.72 1.78; Ga 2.00 -2.11 1.41", "imaginary_wavenumber_cm⁻¹": 1060}, "end": {"hydrogen_is": "a hydroxyl", "hydrogen": [{"nearest_O_Å": 1.0, "next_O_Å": 2.53, "between_those_O_Å": 2.67, "nearest_O's_metals": "Ga at 1.87 Å (4 O), Zn at 2.04 Å (4 O), In at 2.64 Å (6 O)", "Bader_charge_e": 0.49}], "trapped_electrons": {"of_the_highest_filled_level": "Ga with 3 O has 28% (and gains 0.90 e)"}}, "end_over_the_start_eV": {"r²SCAN": 0.97, "HSE06": 0.77, "DD-PBE0": 0.78, "HISS": 0.68, "HSE06, relaxed": 0.74}, "barrier_eV": {"r²SCAN": 1.28, "HSE06": 1.14, "DD-PBE0": 1.14, "HISS": 1.02, "HSE06, relaxed": 1.13}, "barrier's_range_across_methods": {"eV": 0.26, "percent_of_their_mean": 22}, "zero-point_change_eV": -0.01, "rates": {"100 °C": {"prefactor_THz": 21.0, "log10_of_the_rate_per_second": {"r²SCAN": -3.9, "HSE06": -2.1, "DD-PBE0": -2.1, "HISS": -0.4, "HSE06, relaxed": -1.9}, "range_in_decades": 3.5, "H's_rate_over_D's": 3.1}, "250 °C": {"prefactor_THz": 12.0, "log10_of_the_rate_per_second": {"r²SCAN": 0.8, "HSE06": 2.1, "DD-PBE0": 2.1, "HISS": 3.3, "HSE06, relaxed": 2.2}, "range_in_decades": 2.5, "H's_rate_over_D's": 2.1}, "400 °C": {"prefactor_THz": 9.4, "log10_of_the_rate_per_second": {"r²SCAN": 3.4, "HSE06": 4.4, "DD-PBE0": 4.4, "HISS": 5.3, "HSE06, relaxed": 4.5}, "range_in_decades": 1.9, "H's_rate_over_D's": 1.8}}, "notes": ["At the end, in r²SCAN, the highest filled level lies over the conduction edge or within 0.3 eV of it, so in a larger cell the band may take its electrons."]}, {"hop": "H moves among the metals", "saddles_on_the_way": 2, "H_moves_Å": [3.85], "film's_change": {"furthest_move": "O by 0.97 Å", "move_over_0.5_Å": "5 O, 1 Ga and 2 Zn", "bonds_broken": "1 In–O and 4 Zn–O", "bonds_made": "2 Zn–O"}, "saddle": {"its_unstable_mode_moves_most": "H", "hydrogen": [{"nearest_O_Å": 2.457, "its_metals": "Ga at 1.64 Å (3 O), Zn at 1.88 Å (4 O)", "Bader_charge_e": -0.45}], "atoms_within_3.5_Å_of_the_moving_H_xyz": "H 0.00 0.00 0.00; Ga 0.61 -0.16 -1.52; Zn -1.33 -0.73 1.10; O 0.51 1.76 -1.64; O 0.39 -1.19 2.14; O -2.09 -1.29 -0.57; O 0.47 -2.02 -1.70; Zn 0.92 0.73 2.53; O 2.49 0.17 -1.51; O 2.49 0.90 1.26; Zn 1.22 -2.53 1.04; O -2.32 0.91 1.83; In 2.22 2.18 -0.34; Ga -1.21 2.49 -1.46; O -1.03 3.15 0.38; Zn -1.22 -2.91 -1.19", "imaginary_wavenumber_cm⁻¹": 76}, "end": {"hydrogen_is": "H on metal", "hydrogen": [{"nearest_O_Å": 2.358, "its_metals": "Zn at 1.63 Å (3 O), Ga at 1.69 Å (3 O)", "Bader_charge_e": -0.44}]}, "end_over_the_start_eV": {"r²SCAN": 0.72, "HSE06": 0.66, "DD-PBE0": 0.65, "HISS": 0.53, "HSE06, relaxed": 0.66}, "barrier_eV": {"r²SCAN": 1.35, "HSE06": 1.33, "DD-PBE0": 1.34, "HISS": 1.38, "HSE06, relaxed": 1.33}, "barrier's_range_across_methods": {"eV": 0.05, "percent_of_their_mean": 4}, "zero-point_change_eV": -0.01, "other_saddles_that_slow_it": [{"over_r²SCAN's_highest_eV": {"r²SCAN": -0.09, "HSE06": -0.16, "DD-PBE0": -0.17, "HISS": -0.26}, "imaginary_wavenumber_cm⁻¹": 111, "zero-point_change_eV": 0.03, "prefactor_THz": {"100 °C": 2.0, "250 °C": 2.5, "400 °C": 2.8}}], "rates": {"100 °C": {"prefactor_THz": 20.0, "log10_of_the_rate_per_second": {"r²SCAN": -5.1, "HSE06": -4.7, "DD-PBE0": -4.8, "HISS": -5.4, "HSE06, relaxed": -4.7}, "range_in_decades": 0.7, "H's_rate_over_D's": 1.1}, "250 °C": {"prefactor_THz": 19.0, "log10_of_the_rate_per_second": {"r²SCAN": 0.0, "HSE06": 0.4, "DD-PBE0": 0.3, "HISS": -0.1, "HSE06, relaxed": 0.4}, "range_in_decades": 0.4, "H's_rate_over_D's": 1.1}, "400 °C": {"prefactor_THz": 19.0, "log10_of_the_rate_per_second": {"r²SCAN": 2.8, "HSE06": 3.1, "DD-PBE0": 3.1, "HISS": 2.9, "HSE06, relaxed": 3.2}, "range_in_decades": 0.3, "H's_rate_over_D's": 1.1}}, "notes": ["Its rates, and H's over D's (in r²SCAN), count the other saddle given too, while the barrier and the prefactor beside them are those of r²SCAN's highest alone. A height over it is from single points at both saddles, as the search left them, with spin tested only at a narrow gap. Relaxed HSE06 takes HSE06's."]}]}], "note_on_the_runs": "A run of rough relaxations has up to four, with the time of all and the steps of the longest.", "run_times": ["rough r²SCAN relaxations of a search, in our DFT code, 64 runs (161 atoms): 234 to 809 s each on 8 vCPUs (AMD EPYC, Intel Xeon).", "rough r²SCAN bands, with their saddles and descents, in our DFT code, 94 runs (161 atoms): 118 to 2,364 s each on 8 vCPUs (AMD EPYC, Intel Xeon).", "r²SCAN saddle search and single point, in our DFT code, 4 runs (161 atoms): 213 to 300 s each on 8 vCPUs (AMD EPYC).", "single points in HSE06, DD-PBE0, HISS, with the search for lower states, in our DFT code, 6 runs (161 atoms): 35 to 91 s each on one H200.", "HSE06 saddle search and single point, in our DFT code, 3 runs (161 atoms): 25 to 31 s each on one H200.", "r²SCAN relaxation and single point, in our DFT code, 3 runs (161 atoms): 191 to 214 s each on 8 vCPUs (AMD EPYC).", "HSE06 relaxation and single point, in our DFT code, 3 runs (161 atoms): 20 to 21 s each on one H200.", "the whole cell's rough r²SCAN force constants, by finite differences, in our DFT code, 4 runs (161 atoms): 144 to 167 s each on one H200.", "the whole cell's rough r²SCAN force constants, by finite differences, in our DFT code, 2 runs (161 atoms): 191 to 207 s each on one H100.", "single points in r²SCAN, HSE06, DD-PBE0, HISS, with the search for lower states, in our DFT code, 4 runs (161 atoms): 43 to 49 s each on one H100."]}